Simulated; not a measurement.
{"series": "Slip in rock-salt MgO", "what_changes": "the fault or slip", "about": "These values are gathered from the members' own records, and the series may have further members that aren't given here. A pair of members is compared in the methods that have both. The methods disagree on it if two put it in opposite orders, each by more than any stated margin, and it's otherwise too close to tell if one is within that margin. Signs are counted likewise. A percentage is null where the mean size is within the margin. Agreement between methods doesn't show that they're right.", "quantities": [{"quantity": "the highest energy on the straight path, in mJ/m²", "methods_and_checks": ["r²SCAN relaxed a member in the DFT code, with plane waves and PAW, and any other functional is a single point on that structure, scaled to its own volume but for HSE06 and TASK. The energy of slip hasn't been checked against measurements."], "members": [{"member": "slip by 1/2[1 -1 0] on (1 1 0)", "r2SCAN": 1108.0, "HSE06": 1062.0, "PBEsol": 1055.0, "LDA": 1167.0}, {"member": "slip by 1/2[1 -1 0] on (1 1 1)", "r2SCAN": 2507.0, "HSE06": 2465.0, "PBEsol": 2326.0, "LDA": 2533.0}, {"member": "slip by 1/2[1 1 0] on (0 0 1)", "r2SCAN": 2037.0, "HSE06": 1963.0, "PBEsol": 1922.0, "LDA": 2112.0}, {"member": "slip by 1/6[-1 -1 2] on (1 1 1)", "r2SCAN": 1690.0, "HSE06": 1672.0, "PBEsol": 1551.0, "LDA": 1641.0}], "agreement": {"margin": 5.0, "all methods": {"on_each_member's_sign": {"agree": 4, "disagree": 0}, "on_each_pair's_order": {"agree": 6, "disagree": 0}}, "HSE06 against r2SCAN": {"on_each_member's_sign": {"agree": 4, "disagree": 0}, "on_each_pair's_order": {"agree": 6, "disagree": 0}, "mean_difference": -45.0, "mean_absolute_difference_as_percent_of_the_mean_size": 2.5, "mean_absolute_difference_in_changes_between_members_as_percent_of_their_mean_size": 3.8}, "PBEsol against r2SCAN": {"on_each_member's_sign": {"agree": 4, "disagree": 0}, "on_each_pair's_order": {"agree": 6, "disagree": 0}, "mean_difference": -122.0, "mean_absolute_difference_as_percent_of_the_mean_size": 6.6, "mean_absolute_difference_in_changes_between_members_as_percent_of_their_mean_size": 9.0}, "LDA against r2SCAN": {"on_each_member's_sign": {"agree": 4, "disagree": 0}, "on_each_pair's_order": {"agree": 6, "disagree": 0}, "mean_difference": 27.8, "mean_absolute_difference_as_percent_of_the_mean_size": 2.8, "mean_absolute_difference_in_changes_between_members_as_percent_of_their_mean_size": 8.9}}}]}